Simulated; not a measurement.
{"formula": "Ac3PdO6", "space_group": "P-1", "property": "orbital make-up of the electronic states", "method": {"name": "r²SCAN, with Löwdin's projections of the states", "program": "our DFT code", "known_error": "In our tests on 61 crystals, our DFT code and VASP agreed within 0.05 eV on a centre and 1 point on a share nine times in ten, but another choice of orbitals often changes a share by 10 to 60% of itself, and typically moves a centre by 0.1 eV, or by 0.3 for an early metal's d and 0.7 for a metal's p."}, "notes": ["Our DFT code projects the states on free atoms' orbitals, made orthogonal by Löwdin's method, and our own script averages over energy, so counts and shares are approximate.", "A shell's centre is the mean energy of the middle 80% of its filled states, over all its element's atoms, and its marks are the means around their 10% and 90% points. Its count includes its share of the bonds, so a formally empty shell has one too.", "What a shell has below the lowest energy that is counted, as in the 2s bands of N, O and F, is left out, so its count can be short.", "Energies are from the valence-band top, and states are counted down to −12 eV. A shell may have gaps between its marks, so its centre is a mean and needn't be a level. Weight in a distant band can pull a mark far out, and the centre too.", "The shares of the highest filled and the lowest empty state are means over any states that are degenerate with them. Those within 0.3 eV can differ, since a flatter band nearby can outweigh that state.", "The rest of the states lies in shells that aren't named, such as most elements' outer s, or in no orbital, as between the atoms. Most metals' empty p shells aren't projected on, so their neighbours' counts and shares take in part of that weight.", "The d shell of Ac is wide enough to take in part of the neighbours' states, so its weight in the filled states can be too high.", "The f shell of Ac is empty in the free atom, so its count is mixed in from other states, and its weight in the filled states depends much on the projection.", "The values leave out spin–orbit coupling.", "The remaining notes are on the crystal's structure and ground state.", "r²SCAN can choose the wrong magnetic order, or give one to a crystal that really has none."], "caution": "The crystal's structure or ground state is in some doubt; see the notes after the results.", "values": {"filled_shells": {"Pd 4d": {"electrons_per_atom": 8.2, "centre_eV": -2.76, "lower_mark_eV": -5.0, "upper_mark_eV": -0.4}, "Ac 6d": {"electrons_per_atom": 1.1, "centre_eV": -2.36, "lower_mark_eV": -4.2, "upper_mark_eV": -1.0}, "Ac 5f": {"electrons_per_atom": 0.4, "centre_eV": -1.76, "lower_mark_eV": -3.9, "upper_mark_eV": -0.7}, "O 2p": {"electrons_per_atom": 4.7, "centre_eV": -2.01, "lower_mark_eV": -4.2, "upper_mark_eV": -0.7}}, "shares_within_0.3_eV_of_the_valence_band_top_percent": {"O 2p": 56, "Pd 4d": 35, "Ac 6d": 3, "Ac 5f": 2, "the rest": 3}, "shares_within_0.3_eV_of_the_conduction_band_bottom_percent": {"O 2p": 49, "Pd 4d": 42, "Ac 6d": 4, "Ac 5f": 2, "the rest": 3}, "shares_of_the_highest_filled_state_percent": {"O 2p": 55, "Pd 4d": 38, "Ac 5f": 3, "Ac 6d": 1, "the rest": 2}, "shares_of_the_lowest_empty_state_percent": {"O 2p": 47, "Pd 4d": 43, "Ac 6d": 4, "Ac 5f": 2, "the rest": 4}}, "structure": {"cell": {"a": 4.166, "b": 5.843, "c": 7.124, "alpha": 89.68, "beta": 76.06, "gamma": 89.78}, "sites": [["Pd", "1a", 0, 0, 0], ["Ac", "1b", 0, 0, 0.5], ["Ac", "2i", 0.3838, 0.4914, 0.7797], ["O", "2i", 0.1328, 0.7538, 0.167], ["O", "2i", 0.1325, 0.2425, 0.1552], ["O", "2i", 0.5001, 0.2544, 0.4969]], "relaxed_in": "r²SCAN", "starting_structure": "a guess, made by putting other elements into another crystal's structure, and relaxing or resizing it with learned potentials"}, "ground_state": {"method": "r²SCAN", "program": "our DFT code", "energy_above_hull_meV_per_atom": 27, "magnetic_order": "antiferromagnetic", "kind_of_order_is_decided_in_this_method": false}, "notes_on_the_results": {"notes": ["The remaining notes are on the crystal's structure and ground state.", "The magnetic order is undecided, since the lowest states are too close to rank with confidence.", "Without a U, the gap in r²SCAN of a compound with moments on an open d shell can be several times too narrow."]}, "run_times": {"this_property": ["Our DFT code, r²SCAN single point with density of states (20 atoms, 105 k-points, 520-point k-mesh for the density of states, spin-polarised): 4.1 min on 16 vCPUs (Intel Xeon)."]}}